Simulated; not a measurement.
{"property": "nucleation of a metal on a surface: a small cluster, flat against heaped", "metal": "Ta", "atoms": 2, "substrate": "monolayer WS₂", "series": ["Ta clusters on monolayer WS₂, by the number of atoms", "Clusters of 2 atoms on monolayer WS₂, by the metal", "Clusters of 2 Ta atoms, by the substrate"], "slab": "It's one free-standing layer. Its cell has 48 atoms.", "method": "Plane-wave PAW DFT, with a dipole correction, a 2×2 k-mesh and 0.03 eV of Gaussian smearing, from which the energies are extrapolated to none. r²SCAN+rVV10 (cutoff 450 eV) chose the structures. PBEsol (420 eV) and rev-vdW-DF2 (420 eV) relaxed those again wherever they give a value, with no wider search. Each of these has its own lattice constant. HSE06+D3(BJ) (420 eV) gives single points on r²SCAN+rVV10's structures. In the DFT code each final energy had a search for lower electronic states with collinear spins, which doesn't try every magnetic order. There is no spin–orbit, zero-point or thermal term, and no vibrations were calculated. The free atom is in each method's lowest state, which needn't be the real atom's.", "search": "The learned potentials PET-MAD-S v1.6.0 and PET-OMat-S v1.0.0 (with D3) and a third one relaxed 350 random, grown and altered starts, and any that split or came within 4.3 Å of its periodic image was dropped. r²SCAN+rVV10 at 450 eV on a 1×1 k-mesh shifted off Γ began to relax 9 of their low structures, and went on with 7, of which 4 had the full settings. A potential also chose some of the relaxations' steps, but every structure here ends on DFT's own forces (at most 0.06 eV/Å, or 0.08 in the other relaxed methods).", "definitions": "A cluster is heaped if an atom sits on top of others, or stands over 1.2 Å above one and clearly further from the slab, so an upright one counts. Any other is called flat, and can be tilted, puckered or even three-dimensional. Either may be a saddle. One under which a bond of the slab has parted counts apart, as reacted. Reactions, alloying and defects weren't searched for. But for their difference, the energies are of the lower of flat and heaped, and a positive binding is a gain.", "known_errors": "This method missed our own marks against measurements. In r²SCAN+rVV10, dimers' binding on metals had a median error of 47% (0.09 eV; always guessing the measured median gives 34%), too strong in 6 of 14, with the right sign in 10 of 11 changes over 0.1 eV. Lone atoms' binding, nearly all on metals, had a median error of 26% (0.53 eV; always guessing the measured median gives 15%), too strong in 21 of 26, with the right sign in 48 of 62 changes over 0.1 eV. Whether the flat cluster of six is the lower gave the observed wetting in 50 of 59 pairs, and wrongly said 'wets' in 9 and 'does not wet' in 0, while guessing that metals alone are wetted gets 50. No nitride, silica or passivated face was among these. A search of twice the effort from another seed, on 25 random pairs of this sort, ended over 0.1 eV lower for 8 of 129 structures and as much higher for 1 (by at most 1.2 eV, or 11% of that one's binding against free atoms). It found 6 forms that the first hadn't, and missed 3. With a denser mesh (and a metal one layer thicker) or a wider sheet, the binding per atom of 12 clusters of four against free atoms moved by at most 0.09 eV (2%). Heaped less flat moved by at most 0.11 eV (10% of its mean size), but for one case whose new search missed the lowest heap, by 2.0 eV.", "doubts": ["Some of these results are doubtful; see the notes after them."], "changes_of_form": ["Of the heaped structures that r²SCAN+rVV10 followed, 4 became flat. So the one that is given may be barely stable, or a saddle."], "structures_in_r²SCAN+rVV10": {"surface_cell_ang": [[12.68, 0.0], [6.34, 10.98]], "flat": {"shape": "a line", "raised_atoms": 0, "distances_between_neighbours_ang": [2.35], "each_atom's_nearest_in_the_slab_ang": ["S 2.31", "S 2.41, S 2.42, S 2.56"], "heights_over_the_clean_slab's_highest_atom_but_H_ang": [2.36, 1.59], "largest_move_of_a_slab_atom_but_H_ang": 0.1, "bader_charge_e": 1.13, "atoms'_Hirshfeld_moments_muB": [1.4, -1.0], "moment_of_the_cell_muB": 0.0, "highest_filled_and_lowest_empty_level_on_the_mesh_from_the_vacuum_eV": [-4.17, -3.54], "binding_within_the_cluster_lifted_off_and_frozen_eV": 3.86, "binding_of_that_frozen_cluster_to_the_slab_eV": 3.18, "distance_to_its_periodic_image_ang": 10.8, "atoms_from_its_middle_ang": ["Ta -0.96 0.56 0.39", "Ta 0.96 -0.56 -0.39"], "nearest_slab_atoms_ang": ["S -0.81 0.47 -1.92", "S 2.48 0.49 -1.94", "S 0.81 -2.40 -1.94", "W 0.88 -0.51 -3.50"]}, "heaped": {"shape": "a line", "raised_atoms": 1, "distances_between_neighbours_ang": [2.22], "each_atom's_nearest_in_the_slab_ang": ["S 4.29", "S 2.52, S 2.55, S 2.58"], "heights_over_the_clean_slab's_highest_atom_but_H_ang": [3.98, 1.78], "largest_move_of_a_slab_atom_but_H_ang": 0.04, "bader_charge_e": 0.6, "atoms'_Hirshfeld_moments_muB": [1.0, -0.6], "moment_of_the_cell_muB": 0.0, "highest_filled_and_lowest_empty_level_on_the_mesh_from_the_vacuum_eV": [-4.08, -3.61], "binding_within_the_cluster_lifted_off_and_frozen_eV": 3.99, "binding_of_that_frozen_cluster_to_the_slab_eV": 1.69, "distance_to_its_periodic_image_ang": 12.6, "atoms_from_its_middle_ang": ["Ta 0.10 0.10 1.10", "Ta -0.10 -0.10 -1.10"], "nearest_slab_atoms_ang": ["S -0.07 1.70 -2.88", "S 1.49 -1.02 -2.88", "S -1.70 -1.05 -2.88"]}, "reacted": {"shape": "a line", "distances_between_neighbours_ang": [2.44], "each_atom's_nearest_in_the_slab_ang": ["S 2.28, S 2.38", "S 2.28, S 2.38, S 2.62"], "heights_over_the_clean_slab's_highest_atom_but_H_ang": [1.48, 1.49], "slab_bonds_parted": {"S–W": 2}, "largest_move_of_a_slab_atom_but_H_ang": 1.19, "bader_charge_e": 1.85, "atoms'_Hirshfeld_moments_muB": [0.0, 0.0], "moment_of_the_cell_muB": 0.0, "highest_filled_and_lowest_empty_level_on_the_mesh_from_the_vacuum_eV": [-4.32, -3.48], "distance_to_its_periodic_image_ang": 10.2, "atoms_from_its_middle_ang": ["Ta -0.61 1.06 0.00", "Ta 0.61 -1.06 0.00"], "nearest_slab_atoms_ang": ["S -1.59 -0.92 -0.59", "S 0.77 2.23 -1.54", "S 2.32 -0.44 -1.54", "S -2.45 2.22 -1.47", "S 0.69 -3.22 -1.47", "W -0.87 1.35 -3.05", "W 0.73 -1.42 -3.05"]}}, "states_in_HSE06+D3(BJ)": {"flat": {"moment_of_the_cell_muB": 0.0, "highest_filled_and_lowest_empty_level_on_the_mesh_from_the_vacuum_eV": [-4.19, -3.24]}, "heaped": {"moment_of_the_cell_muB": 2.0, "highest_filled_and_lowest_empty_level_on_the_mesh_from_the_vacuum_eV": [-4.04, -3.43]}, "clean slab": {"band_edges_from_the_vacuum_on_a_3x3_mesh_through_Gamma_eV": [-6.12, -3.79]}}, "lone_adatom": {"binding_against_the_free_atom_eV": {"r²SCAN+rVV10": 2.35, "HSE06+D3(BJ)": 2.29}, "in_r²SCAN+rVV10": {"each_atom's_nearest_in_the_slab_ang": ["S 2.39, S 2.39, S 2.39"], "heights_over_the_clean_slab's_highest_atom_but_H_ang": [1.53], "largest_move_of_a_slab_atom_but_H_ang": 0.1, "bader_charge_e": 0.92, "atoms'_Hirshfeld_moments_muB": [2.8], "moment_of_the_cell_muB": 5.0, "highest_filled_and_lowest_empty_level_on_the_mesh_from_the_vacuum_eV": [-4.43, -3.83]}}, "free_atom's_unpaired_electrons": {"r²SCAN+rVV10": 3.0, "PBEsol": 3.0, "rev-vdW-DF2": 3.0, "HSE06+D3(BJ)": 3.0}, "bulk_metal_cohesive_energy_eV": {"r²SCAN+rVV10": 8.31, "PBEsol": 8.93, "rev-vdW-DF2": 8.26}, "clean_slab_in_r²SCAN+rVV10": {"band_edges_from_the_vacuum_on_a_3x3_mesh_through_Gamma_eV": [-5.95, -3.98]}, "notes_on_the_results": {"doubts": ["The lone adatom is only metastable. A separate search found one that stretches or opens a bond of the surface, and is more strongly bound by 2.58 eV in r²SCAN+rVV10 (52% of its binding).", "With 2 Ta, a flat structure that was about 0.6 eV lower on the rough settings didn't keep that form as it was relaxed further. So the flat one that is left lies high, and the energies that would rest on it are left out.", "With 2 Ta a reacted structure lies lower in r²SCAN+rVV10, so the intact ones that the energies use are only metastable."]}, "run_times": ["relaxations with a learned potential, and not DFT, 6 runs (49 to 50 atoms): 1 to 15 s each on one shared H100.", "search for a cluster's structures on the learned potential PET-MAD-S v1.6.0, 2 runs (49 to 50 atoms): 77 to 161 s each on 8 vCPUs (Intel Xeon).", "search for a cluster's structures on the learned potential PET-OMat-S v1.0.0, 2 runs (49 to 50 atoms): 71 to 143 s each on 8 vCPUs (Intel Xeon).", "r²SCAN+rVV10 points of a first look at a cluster, in the DFT code, 7 runs (49 to 50 atoms): 135 to 424 s each on 8 vCPUs (AMD EPYC, AMD EPYC 9755, Intel Xeon).", "r²SCAN+rVV10 points of a first look at a cluster (first steps chosen on PET-MAD-S v1.6.0, corrected to them), in the DFT code, 5 runs (49 to 50 atoms): 121 to 408 s each on 8 vCPUs (AMD EPYC, AMD EPYC 9755, Intel Xeon).", "r²SCAN+rVV10 points of a first look at a cluster (first steps chosen on PET-OMat-S v1.0.0, corrected to them), in the DFT code, 4 runs (49 to 50 atoms): 184 to 570 s each on 8 vCPUs (AMD EPYC, AMD EPYC 9755, Intel Xeon).", "r²SCAN+rVV10 points that relax a cluster (first steps chosen on PET-MAD-S v1.6.0, corrected to them), in the DFT code, 3 runs (50 atoms): 215 to 1,564 s each on 8 vCPUs (AMD EPYC, AMD EPYC 9755, Intel Xeon).", "r²SCAN+rVV10 points that relax a cluster (first steps chosen on PET-OMat-S v1.0.0, corrected to them), in the DFT code, 4 runs (49 to 50 atoms): 38 to 1,509 s each on 8 vCPUs (AMD EPYC, AMD EPYC 9755).", "r²SCAN+rVV10 points that relax a cluster, in the DFT code, 3 runs (49 to 50 atoms): 84 to 1,535 s each on 8 vCPUs (AMD EPYC, Intel Xeon).", "r²SCAN+rVV10 points that relax a cluster, with the search for lower states, in the DFT code (50 atoms): 436 s on 16 vCPUs (AMD EPYC 9755).", "r²SCAN+rVV10 points that relax a cluster, with the search for lower states (first steps chosen on PET-MAD-S v1.6.0, corrected to them), in the DFT code, 2 runs (50 atoms): 262 to 4,186 s each on 16 vCPUs (AMD EPYC, Intel Xeon).", "r²SCAN+rVV10 points that relax a cluster, with the search for lower states (first steps chosen on PET-OMat-S v1.0.0, corrected to them), in the DFT code, 2 runs (49 to 50 atoms): 384 to 398 s each on 16 vCPUs (AMD EPYC, Intel Xeon).", "PBEsol points that relax a cluster, with the search for lower states, in the DFT code (50 atoms): 392 s on 16 vCPUs (AMD EPYC 9755).", "rev-vdW-DF2 points that relax a cluster, with the search for lower states, in the DFT code (50 atoms): 243 s on 16 vCPUs (Intel Xeon).", "HSE06+D3(BJ) single point of a cluster on its slab, with the search for lower states, in the DFT code, 3 runs (49 to 50 atoms): 888 to 1,957 s each on 32 vCPUs (AMD EPYC, Intel Xeon).", "r²SCAN+rVV10 single points of a cluster lifted off its slab, with the search for lower states, in the DFT code, 2 runs (2 atoms): 116 to 202 s each on 8 vCPUs (Intel Xeon).", "PBEsol points that relax a cluster, with the search for lower states (first steps chosen on PET-MAD-S v1.6.0, corrected to them), in the DFT code (50 atoms): 149 s on 16 vCPUs (AMD EPYC).", "rev-vdW-DF2 points that relax a cluster, with the search for lower states (first steps chosen on PET-MAD-S v1.6.0, corrected to them), in the DFT code (50 atoms): 344 s on 16 vCPUs (AMD EPYC).", "r²SCAN+rVV10 scan of a sheet's lattice constant in the DFT code (3 atoms): 13 s on 8 vCPUs (AMD EPYC).", "r²SCAN+rVV10 relaxation of a clean slab (48 atoms): 75 s on 16 vCPUs (AMD EPYC).", "test of whether clusters break a slab's bonds, on the learned potential PET-MAD-S v1.6.0 (52 atoms): 120 s on 4 vCPUs (AMD EPYC).", "test of whether clusters break a slab's bonds, on the learned potential PET-OMat-S v1.0.0 (52 atoms): 184 s on 4 vCPUs (AMD EPYC).", "drawing of a cluster's random starts, 14 runs (49 to 54 atoms): 1 to 4 s each on 4 vCPUs (AMD EPYC, Intel Xeon).", "PBEsol scan of a sheet's lattice constant in the DFT code (3 atoms): 12 s on 8 vCPUs (AMD EPYC).", "PBEsol relaxation of a clean slab, 2 runs (48 atoms): 8 to 68 s each on 16 vCPUs (AMD EPYC).", "PBEsol points that relax a cluster, with the search for lower states (first steps chosen on PET-OMat-S v1.0.0, corrected to them), in the DFT code (49 atoms): 260 s on 16 vCPUs (AMD EPYC 9755).", "rev-vdW-DF2 scan of a sheet's lattice constant in the DFT code (3 atoms): 23 s on 8 vCPUs (AMD EPYC).", "rev-vdW-DF2 relaxation of a clean slab, 2 runs (48 atoms): 11 to 86 s each on 16 vCPUs (AMD EPYC, Intel Xeon).", "rev-vdW-DF2 points that relax a cluster, with the search for lower states (first steps chosen on PET-OMat-S v1.0.0, corrected to them), in the DFT code (49 atoms): 172 s on 16 vCPUs (Intel Xeon).", "r²SCAN+rVV10 single point of a clean slab, with the search for lower states, in the DFT code (48 atoms): 66 s on 16 vCPUs (AMD EPYC).", "r²SCAN+rVV10 states of a free atom in the DFT code (1 atoms): 49 s on 8 vCPUs (AMD EPYC).", "r²SCAN+rVV10 relaxation of a bulk metal in the DFT code (1 atoms): 12 s on 8 vCPUs (AMD EPYC).", "r²SCAN+rVV10 single point of a clean slab, for its band edges, in the DFT code (48 atoms): 8 s on one H200.", "PBEsol single point of a clean slab, with the search for lower states, in the DFT code (48 atoms): 32 s on 16 vCPUs (AMD EPYC).", "PBEsol states of a free atom in the DFT code (1 atoms): 16 s on 8 vCPUs (AMD EPYC).", "PBEsol relaxation of a bulk metal in the DFT code (1 atoms): 8 s on 8 vCPUs (AMD EPYC).", "rev-vdW-DF2 single point of a clean slab, with the search for lower states, in the DFT code (48 atoms): 40 s on 16 vCPUs (AMD EPYC).", "rev-vdW-DF2 states of a free atom in the DFT code (1 atoms): 31 s on 8 vCPUs (AMD EPYC).", "rev-vdW-DF2 relaxation of a bulk metal in the DFT code (1 atoms): 11 s on 8 vCPUs (AMD EPYC).", "HSE06+D3(BJ) single point of a clean slab, with the search for lower states, in the DFT code (48 atoms): 23 s on one H200.", "HSE06+D3(BJ) states of a free atom in the DFT code (1 atoms): 51 s on 8 vCPUs (AMD EPYC).", "HSE06+D3(BJ) single point of a clean slab, for its band edges, in the DFT code (48 atoms): 8 s on one H200."]}